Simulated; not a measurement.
{"material": "amorphous Ge₃₀As₁₆S₅₄", "family": "chalcogenide glasses", "design": {"Ge": 30, "As": 16, "Sb": 0, "Si": 0, "Ga": 0, "chalcogens": {"S": 100}}, "nominal_atomic_percent": {"Ge": 30, "As": 16, "S": 54.0}, "method": "One small cell of this glass, which a learned potential quenched from the melt. r²SCAN-D3 in the DFT code relaxed the atoms without spin, in a cell whose volume the potential had set, and HSE06 was run on the result. A gap lies between a cell's highest filled and lowest empty levels at Γ. The gap without tail states leaves about four orbitals per hundred atoms out of each band. The formation energy is from the elements' crystals, with no correction. The quench is many orders of magnitude faster than any real melt's, and the glass has no hydrogen or pores, so a deposited film may be denser or lighter. This composition may crystallise or unmix when it is really melted. In tests r²SCAN-D3 lowered the potential's resting cells by 20 to 75 meV/atom, so the potential's structures are approximate.", "check_against_measurements": "None of these values has been checked against measurements.", "atoms_in_the_cell": {"As": 12, "Ge": 24, "S": 43}, "shows_crystalline_order": false, "formation_energy_ev_per_atom": -0.203, "r2scan_gap_ev": 1.323, "r2scan_gap_without_tail_states_ev": 2.194, "hse06_gap_ev": 1.727, "hse06_gap_without_tail_states_ev": 2.756, "relaxation": {"converged": true, "steps": 15, "energy_change_ev": -1.932, "largest_force_left_ev_per_angstrom": 0.069}, "structure_from_the_learned_potential": {"cubic_cell_side_angstrom": 12.866, "positions_angstrom": {"As": [[12.097, 4.559, 2.966], [11.059, 8.622, 3.863], [1.575, 3.059, 0.417], [9.251, 6.606, 9.839], [7.153, 0.048, 4.085], [1.894, 0.676, 12.846], [3.576, 3.377, 1.91], [10.253, 3.363, 7.122], [4.356, 6.832, 6.684], [0.39, 0.27, 1.932], [5.22, 9.631, 8.478], [8.143, 8.25, 1.604]], "Ge": [[11.717, 6.697, 9.858], [11.21, 0.605, 0.625], [5.817, 11.696, 11.3], [9.375, 0.15, 5.271], [2.15, 10.415, 2.832], [4.479, 10.968, 5.333], [11.198, 6.732, 2.218], [2.758, 4.103, 11.418], [0.476, 7.089, 6.663], [10.714, 11.27, 6.554], [3.79, 8.211, 3.497], [6.051, 5.054, 6.697], [12.705, 5.808, 12.033], [8.335, 11.27, 12.85], [8.457, 2.199, 1.232], [8.73, 5.128, 7.923], [10.471, 3.511, 4.596], [5.505, 2.117, 12.317], [2.543, 4.926, 4.61], [10.594, 9.016, 7.646], [7.268, 2.382, 4.942], [0.321, 0.607, 10.956], [0.693, 3.259, 8.743], [0.082, 0.097, 7.652]], "S": [[7.673, 2.017, 11.912], [7.897, 6.172, 6.112], [1.846, 8.825, 4.398], [2.825, 5.151, 6.837], [12.222, 2.567, 10.359], [4.467, 10.096, 10.546], [12.334, 8.734, 9.091], [4.873, 1.552, 1.55], [4.924, 4.263, 11.986], [9.22, 6.29, 1.279], [9.312, 12.623, 1.576], [10.973, 7.452, 5.957], [7.974, 11.671, 10.67], [1.447, 12.432, 9.33], [6.203, 11.312, 0.615], [12.516, 5.287, 8.173], [10.855, 12.658, 8.368], [8.396, 3.873, 3.726], [6.744, 4.309, 8.675], [5.558, 9.2, 4.447], [5.343, 3.294, 5.502], [2.472, 2.828, 3.813], [0.241, 10.892, 1.787], [0.455, 5.745, 4.519], [1.993, 6.169, 11.227], [4.539, 7.468, 8.805], [9.505, 9.397, 0.186], [4.642, 0.687, 10.822], [0.632, 2.115, 6.826], [10.921, 1.328, 4.154], [3.184, 12.112, 3.862], [8.857, 8.913, 3.692], [8.73, 8.538, 8.832], [10.662, 2.758, 0.604], [3.456, 10.431, 7.262], [2.792, 3.071, 9.445], [3.498, 9.199, 1.521], [0.066, 11.447, 6.009], [12.659, 7.519, 0.704], [4.165, 6.024, 3.468], [6.104, 12.356, 6.006], [11.381, 12.313, 11.612], [8.515, 1.804, 6.831]]}}, "structure_relaxed_by_dft": {"cubic_cell_side_angstrom": 12.866, "positions_angstrom": {"As": [[12.067, 4.274, 3.067], [11.224, 8.447, 3.959], [1.556, 3.042, 0.402], [9.386, 6.829, 9.765], [6.859, 0.315, 4.107], [1.833, 0.652, 0.028], [3.636, 3.452, 1.736], [10.171, 3.278, 7.176], [4.271, 6.846, 6.698], [0.319, 0.229, 1.954], [5.113, 9.589, 8.394], [8.092, 8.207, 1.8]], "Ge": [[11.86, 6.716, 10.031], [11.133, 0.463, 0.641], [5.784, 11.773, 11.227], [8.986, 12.862, 5.525], [2.111, 10.307, 2.761], [4.393, 10.979, 5.29], [11.134, 6.491, 2.369], [2.768, 4.152, 11.462], [0.529, 7.07, 6.906], [11.159, 11.281, 5.988], [3.784, 8.162, 3.502], [6.105, 5.25, 6.857], [12.718, 5.619, 12.241], [8.214, 11.102, 12.74], [8.34, 1.936, 1.418], [8.83, 5.31, 7.88], [10.375, 3.314, 4.664], [5.612, 2.206, 12.217], [2.552, 4.874, 4.508], [10.907, 9.222, 7.539], [7.139, 2.522, 5.037], [0.301, 0.615, 10.96], [0.77, 3.297, 8.739], [0.235, 0.129, 7.57]], "S": [[7.781, 2.293, 12.065], [7.874, 6.402, 6.164], [1.84, 8.784, 4.403], [2.783, 5.102, 6.72], [12.249, 2.583, 10.298], [4.437, 10.149, 10.487], [12.654, 8.58, 8.909], [4.895, 1.602, 1.42], [4.971, 4.308, 11.851], [9.038, 6.221, 1.569], [9.306, 12.283, 1.476], [11.034, 7.349, 6.036], [7.944, 11.738, 10.626], [1.475, 12.506, 9.361], [6.099, 11.348, 0.547], [12.45, 5.216, 8.227], [10.949, 12.673, 7.895], [8.365, 3.921, 3.836], [6.888, 4.526, 8.786], [5.536, 9.224, 4.45], [5.298, 3.487, 5.725], [2.637, 2.809, 3.709], [0.26, 10.838, 1.699], [0.446, 5.601, 4.462], [2.021, 6.21, 11.553], [4.279, 7.493, 8.85], [9.137, 9.094, 12.839], [4.73, 0.795, 10.708], [0.75, 2.205, 6.814], [10.629, 1.125, 4.273], [3.232, 12.016, 3.659], [9.111, 9.113, 3.657], [9.079, 8.789, 8.76], [10.566, 2.587, 0.764], [3.339, 10.397, 7.185], [2.868, 3.32, 9.39], [3.419, 9.02, 1.481], [0.636, 11.616, 5.937], [12.527, 7.38, 0.898], [4.24, 6.007, 3.489], [5.8, 12.503, 6.029], [11.309, 12.374, 11.502], [8.332, 1.962, 6.944]]}}, "run_times": ["a learned potential's quench at 0.5 K/ps in LAMMPS, 4 melts to a run, 4 runs (400 atoms): 7,191 to 7,351 s each on 4 vCPUs (AMD EPYC).", "a learned potential's quench of 6 small cells in LAMMPS (79 atoms): 273 s on 4 vCPUs (AMD EPYC).", "r²SCAN-D3 relaxation, 6 runs (76 to 82 atoms): 50 to 278 s each on 16 vCPUs (AMD EPYC, Intel Xeon).", "r²SCAN-D3 single point, 6 runs (76 to 82 atoms): 6 to 24 s each on 16 vCPUs (AMD EPYC, Intel Xeon).", "HSE06 single point, 6 runs (76 to 82 atoms): 15 to 51 s each on 16 vCPUs (AMD EPYC)."]}